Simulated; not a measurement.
{"title": "Diffusion of Mg through W₂C, as an interstitial", "series": ["Guests in W₂C, between the sites", "Mg in conducting carbides, between the sites"], "method": "Plane-wave PAW DFT in our DFT code, in a neutral periodic cell of the ideal crystal, of fixed size, at 0 K, with no zero-point energy or spin–orbit coupling. The learned potential PET-OMat-S 1.0 proposed starting structures, and gives none of the values. r²SCAN relaxed them with quicker settings: a 2×2×2 k-mesh, a smearing of 0.2 eV, coarser grids, larger cores for a host's late metals, and plane waves that fade out around 390 eV. r²SCAN's energies are single points at those structures, on a 6×6×6 mesh (interpolated from a coarser one) with that cutoff at 390 eV and a search for lower electronic and magnetic states, and are extrapolated from a smearing of 0.1 eV to none. PBEsol, RPBE and optB86b-vdW gave single points on the coarse mesh, with spin only where r²SCAN has moments and with those structures stretched to each one's own lattice, and take r²SCAN's correction for the mesh.", "search": "The potential found 25 forms and tried 80 paths between them. r²SCAN then made 24 relaxations, screened the saddles that could matter by single points, and made 8 climbing-image elastic bands, from bent starts. No saddle's vibrations were calculated. The search lets the guest push out a host atom that stays near, but adds no other defect to the ideal crystal. This is diffusion through the perfect lattice, while in a real film grain boundaries are often much faster.", "definitions": "The migration barrier is the highest saddle of the lowest path found on which the guest can travel without end, over the defect's lowest form. The highest saddle over the guest's own element is the solution energy plus the barrier. The guest comes from hexagonal close-packed Mg. The host's formation energy takes its carbon from diamond. A relaxation volume is by how much the defect would swell the crystal at a fixed shape (which the bulk modulus also assumes), and directions are on the conventional cell's three axes.", "known_errors": "Interstitials' barriers in compounds haven't been checked against measurements. In tests, a final mesh 1.6 times as dense moved 9 barriers by 0.01 eV on average (0.4% of their size, and 0.03 eV at most), and 21 vacancies' formation energies by 0.03 eV on average (1.4% of their size, and 0.13 eV at most). Cells of twice the size moved 14 barriers by 0.09 eV on average (3.0% of their size, and 0.39 eV at most), and 12 vacancies' formation energies by 0.07 eV on average (2.3% of their size, and 0.29 eV at most). VASP in our DFT code's place moved 7 barriers by 0.01 eV on average (0.3% of their size, and 0.02 eV at most), and 4 vacancies' formation energies by 0.01 eV on average (0.3% of their size, and 0.02 eV at most). The search can miss a lower path or form. Of 53 routes that a test searched again, twice as hard and with other potentials, 4 ended with a saddle or a resting form over 0.1 eV lower, and 2 with one that much higher, by up to 23% of the barrier. ", "host": {"name": "W₂C", "structure": "ε-Fe₂N type, a hexagonal metal with half its octahedral holes filled", "space_group": "P-31m (162)", "r²SCAN lattice constants, Å": [5.226, 5.226, 4.745], "r²SCAN bulk modulus, GPa": 352, "supercell": "108 sites, at least 11.48 Å from their images", "formation energy, eV per atom": {"r²SCAN": -0.03, "PBEsol": -0.08, "RPBE": -0.05, "optB86b-vdW": -0.07}, "r²SCAN mean Bader charges, e": {"W": 0.89, "C": -1.78}, "r²SCAN chemical potentials, in eV from the pure elements'": {"W-rich": {"W": 0.0, "C": -0.08}, "C-rich": {"W": -0.04, "C": 0.0}}}, "values": {"migration barrier, eV": {"r²SCAN": 1.21, "PBEsol": 1.21, "RPBE": 1.1, "optB86b-vdW": 1.2}, "solution energy, eV": {"r²SCAN": 5.66, "PBEsol": 5.68, "RPBE": 5.73, "optB86b-vdW": 5.42}, "highest saddle over the guest's own element, eV": {"r²SCAN": 6.87, "PBEsol": 6.89, "RPBE": 6.83, "optB86b-vdW": 6.62}, "directions": "That barrier is for travel within the (0 0 1) plane or any equivalent.", "migration barrier in all three dimensions, eV": {"r²SCAN": 2.01, "PBEsol": 2.28, "RPBE": 1.99, "optB86b-vdW": 2.15}, "agreement": "r²SCAN, PBEsol, RPBE and optB86b-vdW put the migration barrier from 1.10 to 1.21 eV, a spread of 9% of r²SCAN's value."}, "rates": {"about": "Each is log₁₀ of a rate in s⁻¹, as ν exp(−E/kT) with that functional's energy. ν is 2.6 THz, the frequency in a sine-shaped well of the limiting hop's r²SCAN height, length and mass. That leaves out the entropy and the number of equivalent hops, which can add two or more decades, and an error of 0.1 eV is 0.75 decades at 400 °C.", "one interstitial's passages over the highest saddle": {"100 °C": {"r²SCAN": -3.9, "PBEsol": -4.0, "RPBE": -2.5, "optB86b-vdW": -3.8}, "400 °C": {"r²SCAN": 3.4, "PBEsol": 3.3, "RPBE": 4.2, "optB86b-vdW": 3.4}, "800 °C": {"r²SCAN": 6.7, "PBEsol": 6.7, "RPBE": 7.2, "optB86b-vdW": 6.8}}}, "the lowest form, in r²SCAN": {"form": "The guest lies off the sites, 1.73 Å from the nearest.", "guest's nearest atoms' distances, Å": {"C": [2.25, 2.29, 2.47, 2.48], "W": [2.39, 2.46, 2.46, 2.61, 2.61, 2.66]}, "guest's Bader charge, e": 1.56, "guest's Bader volume, Å³": 4.4, "guest's moment, μB": 0.0, "relaxation volume, Å³": 12.7, "atoms around the guest (x y z from it, Å)": "C 0.22 0.38 -2.21; C 0.21 0.37 2.25; W -0.88 -1.52 -1.62; W -1.88 0.54 1.49; W 1.41 -1.35 1.49; C 0.25 -2.46 0.01; C -2.26 -1.01 0.01; W -0.72 2.14 -1.33; W 2.21 0.45 -1.33; W 1.16 2.01 1.29; C 2.87 -1.08 -0.01; C -2.37 1.95 -0.01; W -1.47 -2.55 1.18; C 2.84 1.92 0.01; C 0.24 3.42 0.01; W 1.96 -2.57 -1.17; W -3.21 0.41 -1.17"}, "the highest saddle, in r²SCAN": {"on a hop in which": "the guest moves 1.64 Å and an atom of W moves 1.25 Å", "guest's nearest atoms' distances, Å": {"C": [2.2, 2.44], "W": [2.35, 2.41, 2.51, 2.51, 2.71]}, "guest's Bader charge, e": 1.53, "guest's Bader volume, Å³": 4.5, "guest's moment, μB": 0.0, "relaxation volume, Å³": 15.8, "atoms around the guest (x y z from it, Å)": "C 0.17 -0.82 2.03; W -1.44 0.78 1.68; W 1.41 0.71 -1.82; C -2.35 0.63 -0.23; W -1.66 -0.82 -1.70; W 2.16 -0.94 0.89; W -0.63 -2.46 0.94; C 0.25 -0.85 -2.74; W -1.45 2.11 -1.47; W 1.11 -2.30 -1.49; C 2.87 0.66 -0.30; C 0.15 2.14 2.12; W 1.95 2.16 0.85; W 1.15 0.62 3.16"}, "path": {"about": "Energies here are r²SCAN's with the quicker settings, over form A, which is the lowest with the final ones. These hops can be repeated without end, and each round advances the guest by 2.61 Å along [1 0 0] on average.", "forms": {"A": {"energy, eV": 0.0, "form": "The guest lies off the sites, 1.73 Å from the nearest."}, "B": {"energy, eV": 0.73, "form": "The guest lies off the sites, 0.82 Å from the nearest. Empty or shared site: W (0.8 Å from the guest). An atom of W (2.4 Å from the guest) lies off the sites, 2.2 Å from an atom of C."}, "C": {"energy, eV": 0.89, "form": "The guest lies off the sites, 2.1 Å from the nearest."}}, "hops": [{"from": "B", "to": "C", "in which": "the guest moves 1.64 Å and an atom of W moves 1.25 Å", "top, eV": 1.22}, {"from": "C", "to": "B", "in which": "the guest moves 1.64 Å and an atom of W moves 1.25 Å", "top, eV": 1.22}]}, "run_times": ["r²SCAN relaxation of the perfect supercell, in our DFT code (108 atoms): 67 s on 16 vCPUs (AMD EPYC).", "r²SCAN single points at the full cutoff, on the fine mesh with a search for lower electronic states, and on the coarse mesh, in our DFT code (108 atoms): 390 s on 32 vCPUs (AMD EPYC).", "single points in PBEsol, RPBE, optB86b-vdW, in our DFT code (108 atoms): 149 s on 8 vCPUs (AMD EPYC).", "relaxations of a reference crystal or molecule in each functional, in our DFT code, 8 runs (1 to 9 atoms): 4 to 70 s each on 8 vCPUs (AMD EPYC).", "a search for forms and paths with the learned potential PET-OMat-S 1.0, which only proposes structures (109 atoms): 1,950 s on 8 vCPUs (AMD EPYC).", "a stretch of the search for the lowest path, which is many r²SCAN relaxations and elastic bands, in our DFT code (109 atoms): 246 s on one H100.", "r²SCAN single points at the full cutoff, on the fine mesh with a search for lower electronic states, and on the coarse mesh, in our DFT code, 3 runs (109 atoms): 30 to 34 s each on one H100.", "single points in PBEsol, RPBE, optB86b-vdW, in our DFT code (109 atoms): 22 s on one H100."]}